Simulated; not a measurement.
{"reaction": "Rh(C2H4)2Cp + CH3OH → Rh(C2H4)2(CH3O) + CpH", "what": "Protolysis in the gas: the CH3O of CH3OH takes the place of Cp on Rh, and that leaves with its H.", "abbreviations": {"CpH": "cyclopentadiene, C5H6", "Cp": "cyclopentadienyl, C5H5"}, "about": "One reaction of two uncharged molecules in the gas. The first is a precursor for atomic layer or chemical vapour deposition, a fragment of one or the product of its earlier exchanges, and the other a co-reactant, etchant, by-product or radical that it may meet. Such reactions run where doses overlap, and are only analogues of those on a surface. The reaction was listed by rule, so the same pair may react faster in another way, and its molecules may never have been made. Each is taken as a monomer, though some, such as BH3 and many of Al's, dimerise. Formulas show which atoms are joined, and no multiple bonds.", "method": {"program": "PySCF 2.15.1, in Gaussian basis sets with density fitting. Elements beyond Kr have scalar-relativistic core potentials, and lighter ones no relativity.", "search": "The learned potential OrbMol-v2 searched each molecule's shapes, conformers and spins. It sought the path from random guesses with the bonds half made, and by drawing the free molecules together, and followed each saddle down on both sides. Isomers of one complex are taken to interconvert freely.", "structures": "The lowest few forms of each molecule and the lowest path's saddles were relaxed in ωB97X-D3(BJ), in def2-TZVP with def2-SVP on C and H. So were that path's intermediates, and the reactants' complex and the deepest one where the potential binds them by over 34 kJ/mol, in one whole spin. That functional also gave the harmonic vibrations (by finite differences), the dipoles, the Mayer bond orders and the Hirshfeld charges, whose free atoms are spherical, spin-restricted Hartree–Fock ones.", "energies": "Single points on those structures in def2-TZVPD, with no counterpoise correction. ωB97M-V is the main method, and each molecule has the spin that is lowest in it. Open shells are unrestricted, and so is a singlet saddle, pair's complex or molecule with a partly filled d shell, where ωB97X-D3(BJ) finds that lower. Those states were tested for stability only in that functional, from which the others start. The d⁰ molecules of Cr, Ru and Os were tested too, unless a doubt says otherwise, but are taken as open shells only where all four functionals prefer that by 8 kJ/mol or more, since exact exchange favours it. Other singlet molecules are restricted and untested. r²SCAN has no exact exchange, and usually puts barriers too low. Spin–orbit coupling is left out, but for the levels of free O, OH and halogen atoms, which are from separate first-order PBE0 runs in our DFT code.", "thermal_terms": "Ideal gases at 1 bar, of rigid rotors with unscaled harmonic vibrations, each in one conformer. The entropy of modes under about 100 cm⁻¹ is damped by Grimme's formula. All the methods share these terms.", "rates": "Transition-state theory from the free reactants over each saddle, with Eckart's tunnelling. That is in series with their meeting, as hard spheres 5 Å across, and with the products' parting, by detailed balance with such a meeting (or for a single product, with its falling apart at kT/h). They're forward rates, in the limit of high pressure, with any complex in a steady state. An error of 10 kJ/mol changes one eightfold at 300 °C. The shared entropies' error can be tenfold too, and isn't in the spread."}, "known_errors": ["Against measurements on small molecules, ωB97M-V missed three of our five marks. Its reaction enthalpies are off by 7 kJ/mol on average (8%) in 27 cases with no transition metal, which passed, and by 20 (24%) in 14 with one, which missed. Its 16 rates of abstraction are off threefold on average, which passed. Its 12 other rates are off twentyfold, and their changes between like cases by 106%, which missed. The worst are its only two of transition metals: Ti(NMe2)4 with NH3 is ten million times too slow, for no known reason, and Fe(CO)4 with H2, which changes spin, 20,000 times too fast. Its 20 activation energies are off by 7 kJ/mol (42%), which missed. In that order CCSD(T), which lacks that Ti case, is off by 6%, 16%, elevenfold, eightfold and 21%. Four more cases have no calculated rate. Nearly all the rates are of silanes and germanes, and none is of Mo, W, Ru, Rh or Ir, nor of an exchange between centres, a silylation, an addition to an oxo or a transfer of O.", "In 47 random cases with a rate, most of them small, a separate search from other random starts gave one over ten times higher in 1 (2%), by 300,000 times, and over ten times lower in 2.", "DFT refines only the potential's lowest saddle for a stage, unless that fails. "], "molecules": {"Rh(C2H4)2Cp": {"spin": "singlet", "reacting_bonds": ["Rh–C 2.20 Å, order 0.46; summed over that group's 5 donor atoms, 1.83"], "charges_e": ["Rh +0.37"], "dipole_D": 0.59, "symmetry_number": 1}, "CH3OH": {"spin": "singlet", "reacting_bonds": ["H–O 0.96 Å, order 0.98"], "dipole_D": 1.78, "symmetry_number": 1}, "Rh(C2H4)2(CH3O)": {"spin": "singlet", "reacting_bonds": ["Rh–O 1.95 Å, order 0.64"], "charges_e": ["Rh +0.36"], "dipole_D": 2.03, "symmetry_number": 1}, "CpH": {"spin": "singlet", "reacting_bonds": ["H–C 1.11 Å, order 0.92"], "dipole_D": 0.49, "symmetry_number": 2}}, "reaction_enthalpy_at_298_K_kJ_mol": {"ωB97M-V": 167.9, "PW6B95-D3(BJ)": 166.8, "PBE0-D3(BJ)": 166.9, "r²SCAN-D4": 153.3, "range": "14.6 kJ/mol, 9% of their mean size", "signs": "agree"}, "of_which_zero_point_kJ_mol": -8.0, "reaction_entropy_at_298_K_J_mol_K": 13.5, "ωB97M-V_reaction_free_energy_at_1_bar_kJ_mol": {"100 °C": 162.9, "200 °C": 161.6, "300 °C": 160.4, "400 °C": 159.2}, "paths": [{"whole_spin": "singlet", "tries": 232, "path": "The lowest found. A lower one may exist.", "stages": [{"saddle_between": "the reactants' complex and the products' complex, by descents on the potential, whose saddle is like this one", "imaginary_mode_cm-1": "575i", "enthalpy_over_the_free_reactants_at_298_K_kJ_mol": {"ωB97M-V": 126.2, "PW6B95-D3(BJ)": 125.7, "PBE0-D3(BJ)": 118.4, "r²SCAN-D4": 97.0, "range": "29.2 kJ/mol, 25% of their mean size", "signs": "agree"}, "of_which_zero_point_kJ_mol": -5.1, "entropy_at_298_K_J_mol_K": -184.3, "parting": ["Rh–C 2.40 Å, order 0.33; summed over that group's 5 donor atoms, 0.59", "H–O 1.42 Å, order 0.22"], "forming": ["Rh–O 2.02 Å, order 0.41", "H–C 1.24 Å, order 0.66"], "charge_on_the_first_reactants_atoms_e": 0.12, "structure_Å": "Rh 0.00 0.00 0.00; C -1.62 1.02 0.91; H -2.53 0.44 0.77; H -1.40 1.27 1.96; C -1.09 1.81 -0.12; H -1.58 1.87 -1.10; H -0.48 2.68 0.12; C 1.18 0.64 1.61; H 0.65 1.29 2.30; H 1.65 -0.24 2.08; C 1.69 1.17 0.41; H 2.53 0.69 -0.10; H 1.55 2.23 0.17; C -1.78 -0.94 -1.30; H -2.43 -0.07 -1.33; C -1.98 -2.11 -0.43; H -2.63 -2.13 0.45; C -1.21 -3.13 -0.89; H -1.11 -4.12 -0.43; C -0.39 -2.64 -2.02; H -0.03 -3.30 -2.82; C -0.88 -1.30 -2.29; H -0.57 -0.67 -3.13; C 2.30 -2.02 0.35; H 3.08 -1.28 0.64; H 1.88 -2.45 1.28; H 2.81 -2.83 -0.20; O 1.31 -1.46 -0.47; H 0.59 -2.29 -1.36"}], "lowest_complexes_found": [{"what": "the products' complex", "enthalpy_over_the_free_reactants_at_298_K_kJ_mol": {"ωB97M-V": 97.6, "PW6B95-D3(BJ)": 98.9, "PBE0-D3(BJ)": 99.4, "r²SCAN-D4": 77.4, "range": "22.0 kJ/mol, 24% of their mean size", "signs": "agree"}, "entropy_at_298_K_J_mol_K": -173.7, "parting": ["Rh–C 2.37 Å, order 0.34; summed over that group's 5 donor atoms, 0.71", "H–O 4.83 Å, order 0.00"], "forming": ["Rh–O 1.96 Å, order 0.60", "H–C 1.11 Å, order 0.91"], "charge_on_the_first_reactants_atoms_e": 0.25}]}], "rates": {"°C": [100, 200, 300, 400], "log10_rate_constant_cm3_per_molecule_and_s": {"ωB97M-V": [-33.7, -29.8, -27.2, -25.4], "PW6B95-D3(BJ)": [-33.7, -29.8, -27.2, -25.4], "PBE0-D3(BJ)": [-32.8, -29.0, -26.5, -24.8], "r²SCAN-D4": [-30.3, -26.6, -24.6, -23.1], "range": [3.4, 3.2, 2.6, 2.3]}, "ωB97M-V_log10_chance_per_collision": [-24.4, -20.5, -17.9, -16.1], "ωB97M-V_limited_at_300_°C_by": "a saddle", "ωB97M-V_tunnelling_factor_at_the_highest_saddle": [1.0, 1.0, 1.0, 1.0]}, "run_times": ["search over shapes, conformers and spins, with the learned potential OrbMol-v2, 4 runs (6 to 23 atoms): 12 to 139 s each on 4 vCPUs (AMD EPYC, Intel Xeon).", "ωB97X-D3(BJ) relaxations and vibrations, and single points in four functionals, in PySCF (23 atoms): 2,689 s on 8 vCPUs (Intel Xeon).", "ωB97X-D3(BJ) relaxations and vibrations, and single points in four functionals, in PySCF, 2 runs (6 to 11 atoms): 31 to 154 s each on 4 vCPUs (AMD EPYC).", "ωB97X-D3(BJ) relaxations and vibrations, and single points in four functionals, in PySCF (18 atoms): 2,104 s on 16 vCPUs (AMD EPYC).", "search for a reaction's path, with the learned potential OrbMol-v2, 2 runs (29 atoms): 1,191 to 2,248 s each on 16 vCPUs (AMD EPYC, Intel Xeon).", "ωB97X-D3(BJ) saddle search and vibrations, and single points in four functionals, in PySCF (29 atoms): 3,001 s on 16 vCPUs (Intel Xeon).", "ωB97X-D3(BJ) relaxation of a complex, its vibrations, and single points in four functionals, in PySCF (29 atoms): 3,640 s on 16 vCPUs (AMD EPYC)."]}